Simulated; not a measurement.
{"series": "Competing phases: perovskite BaTiO₃ with 2 Na for Ba in 8 formula units, made neutral, with its cations in a quasi-random order, stress-free", "what_changes": "what makes it neutral", "about": "These values are gathered from the members' own records, and the series may have further members that aren't given here. A pair of members is compared in the methods that have both. The methods disagree on it if two put it in opposite orders, each by more than any stated margin, and it's otherwise too close to tell if one is within that margin. Signs are counted likewise. A percentage is null where the mean size is within the margin. Agreement between methods doesn't show that they're right.", "quantities": [{"quantity": "its energy over the compounds into which it could split, in meV per formula unit", "methods_and_checks": ["DFT in VASP at 0 K, in small ordered cells, from structures that the learned potential PET-MAD proposed. Each functional has its own relaxations, but for HSE06, which is on the r²SCAN+rVV10 structures. For such cells it has no check against measurements. A doped cell is one arrangement in one shape of cell, either of which can decide the sign of a change."], "members": [{"member": "2 Nb for Ti", "note": "As the cell repeats, its added Na and Nb atoms form endless rows of sites under 4 Å apart.", "r²SCAN+rVV10": 87.2, "PBEsol": 55.7, "LDA": 72.9, "HSE06": 60.7}, {"member": "2 Ta for Ti", "note": "As the cell repeats, its added Na and Ta atoms form endless rows of sites under 4 Å apart.", "r²SCAN+rVV10": 100.1, "PBEsol": 66.8, "LDA": 87.6, "HSE06": 67.7}], "agreement": {"margin": 1.5, "all methods": {"on_each_member's_sign": {"agree": 2, "disagree": 0}, "on_each_pair's_order": {"agree": 1, "disagree": 0}}, "PBEsol against r²SCAN+rVV10": {"on_each_member's_sign": {"agree": 2, "disagree": 0}, "on_each_pair's_order": {"agree": 1, "disagree": 0}, "mean_difference": -32.4, "mean_absolute_difference_as_percent_of_the_mean_size": 34.6, "mean_absolute_difference_in_changes_between_members_as_percent_of_their_mean_size": 14.0}, "LDA against r²SCAN+rVV10": {"on_each_member's_sign": {"agree": 2, "disagree": 0}, "on_each_pair's_order": {"agree": 1, "disagree": 0}, "mean_difference": -13.4, "mean_absolute_difference_as_percent_of_the_mean_size": 14.3, "mean_absolute_difference_in_changes_between_members_as_percent_of_their_mean_size": 14.0}, "HSE06 against r²SCAN+rVV10": {"on_each_member's_sign": {"agree": 2, "disagree": 0}, "on_each_pair's_order": {"agree": 1, "disagree": 0}, "mean_difference": -29.4, "mean_absolute_difference_as_percent_of_the_mean_size": 31.4, "mean_absolute_difference_in_changes_between_members_as_percent_of_their_mean_size": 45.7}}}]}